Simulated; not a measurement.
{"material": "P4₂/mnm IrO₂(110) on I-42d CuPN₂(101)", "family": "metals on semiconductors and insulators", "design": {"substrate": "CuPN2", "film": "IrO2", "fit": 1}, "method": "One abrupt interface between two stoichiometric slabs in vacuum, at 0 K, with the film strained to the substrate. Indices are on the axes of each space group's standard setting. Each crystal was relaxed beforehand in r²SCAN+rVV10 in VASP. The learned potential PET-MAD ranked its faces and endings, and with D3 chose the arrangement, and but for magnetic metals and some other magnets set the film's thinning and inner displacements and each slab's far face, which DFT holds as they are. r²SCAN+rVV10 in our DFT code (PAW, 480 eV, dipole correction) relaxed up to 6 Å on each side of the interface, and the same atoms of each slab alone, for up to three pairs of endings. The values are those of the pair with the highest work of separation less the cost of its two cuts, which is the potential's less what the bare slabs gain in DFT. Band edges are those of the unstrained bulk crystals in HSE06, plus any spin–orbit shift from r²SCAN in VASP, lined up by the atoms' potentials in each slab's middle, and followed to the interface along any field there.", "check_against_measurements": {"summary": "The barriers were compared with published measurements on 249 pairs, whatever face was measured and with a pair's two barriers related by its measured gap, and were 0.45 eV off for electrons and 0.53 for holes (root mean square), with the largest misses on wide gaps. Their differences between two substrates under one metal beat predicting none, though for electrons only narrowly without the gaps of over 5 eV, but those between two metals on one substrate didn't: they were 0.44 eV off against 0.38, though 70% of those measured at 0.2 eV or more had the right sign. The works were compared with those of 62 pairs, mostly from liquid drops on ceramics or glass and then raised by 28% (the median by which the solid metals' calculated surface energies exceed their liquids' measured surface tensions), and were 0.76 J/m² too high on average, most of all on nitrides, SiC and diamond, and their differences were worse than predicting none (1.04 against 0.54 J/m²). The dipole is unchecked. Where two metals' barriers were calculated to differ by 0.65 eV or more, the measured difference was typically a third of that, so a ranking of metals is the calculation's, and may not hold in real contacts. The 25 electron barriers that were calculated at 0.6 eV or less, with 1.5 eV or more for holes, were 0.5 eV too low on average. About a fifth of the library was added after this comparison: most of its magnets, ordered alloys and semimetals, every crystal of over 24 atoms, and those with Pr, Nd or a noble gas. Eleven electron barriers with those metals, seven of them Cr's, were then 0.77 eV off, or 0.43 without Cr on BN, which was 2.2 eV too low. Three more were stopped unfinished.", "properties": {"electron barrier": {"bar": "missed, with an error in a change of substrate of 0.63 eV, against a bar of 0.40 and 1.31 for predicting no change", "least_change_taken_as_resolved": "0.65 eV"}, "hole barrier": {"bar": "missed, with an error in a change of substrate of 0.80 eV, against a bar of 0.40 and 1.71 for predicting no change", "least_change_taken_as_resolved": "0.8 eV"}}, "failed": {"a barrier's change between two metals on one substrate": "an error of 0.44 eV, against a bar of 0.40 and 0.38 for predicting no change", "work of separation": "an error in a change of 1.04 J/m², against a bar of 0.45 and 0.54 for predicting no change"}}, "known_limit": "Against measurements of liquid metals on crystals with a gap, this method's works of separation did worse than predicting no change. They are those of ideal, clean faces, and can be many times the measured ones, above all on diamond, SiC and nitrides. Our DFT code often warns that a k-mesh, which is shifted off Γ, lacks the crystal's symmetry. For 107 bulk crystals with that warning, the HSE06 gaps were within 0.1 eV of VASP's. Its effect on the slabs is untested.", "warnings": ["Nothing tests how far the two crystals would react in time, or whether this interface could be grown. Other faces, endings or oxygen contents can give very different values."], "caution": "Some of these results are doubtful; see the notes after them.", "substrate": {"formula": "CuPN2", "space_group": "I-42d", "lattice_lengths_A": [4.45, 4.45, 7.667], "face": "(101)", "cells_in_the_ending": 2, "outer_planes_before_relaxing": "Cu, N at 0.5 Å, Cu at 1.0 Å, P₂N₂ at 1.8 Å", "on_the_relaxed_bare_face": "each element's outermost atom lies at a depth of 0.0 Å for Cu, 0.2 Å for N and 1.5 Å for P", "hse06_gap_eV": 3.29, "r2scan_rvv10_gap_without_spin_orbit_coupling_eV": 2.12, "spin_orbit_coupling_included": true, "bare_ionisation_energy_eV": 6.32, "bare_electron_affinity_eV": 3.03}, "film": {"formula": "IrO2", "space_group": "P4_2/mnm", "lattice_lengths_A": [4.47, 4.47, 3.159], "face": "(110)", "cells_in_the_ending": 1, "outer_planes_before_relaxing": "O, Ir₂O₂ at 1.2 Å, O at 2.4 Å", "on_the_relaxed_bare_face": "each element's outermost atom lies at a depth of 0.0 Å for O and 1.2 Å for Ir", "note": "The lattice lengths are the unstrained crystal's, and the bare levels the strained film's.", "bare_work_function_eV": 6.02}, "fit": "4 cells of IrO₂(110) on 4 of CuPN₂(101), with [1-1-2] along [10-1], in 78.9 Å² and 256 atoms; the film is strained by −0.4% and −0.8% in the plane and +0.4% along its normal", "values": {"electron_barrier_eV": 2.01, "hole_barrier_eV": 1.28, "work_of_separation_J_per_m2": 1.39, "shortest_distance_across_A": 1.46, "interface_dipole_eV": 0.97}, "standard_errors": {}, "definitions": {"electron_barrier_eV": "The substrate's conduction edge less the Fermi level.", "hole_barrier_eV": "The Fermi level less the substrate's valence edge.", "work_of_separation_J_per_m2": "The energy to part the interface into two relaxed slabs, with the film still strained.", "shortest_distance_across_A": "The shortest distance between an atom of the substrate and one of the film.", "interface_dipole_eV": "How far joining raises the film's levels against the substrate's, from where a common vacuum level puts them."}, "search": ["the learned potential PET-MAD, with D3's dispersion, relaxed 32 placings, and has a work of separation of 1.27 J/m² for this one", "CuPN₂(101) is made neutral by a partly filled outer plane, and ends, before relaxing and in 2 cells of its face, in Cu, N at 0.5 Å, Cu at 1.0 Å, P₂N₂ at 1.8 Å", "IrO₂ ends, before relaxing and in one cell of its face, in O, Ir₂O₂ at 1.2 Å, O at 2.4 Å"], "other_endings": [], "bonding": "shortest distance across 1.46 Å (O–N, the film's atom first); contacts within 1.17 times their covalent radii and 0.7 Å of both atoms' shortest: O–N 1.3 per nm² at 1.46 Å, O–Cu 2.5 per nm² at 1.88–1.91 Å, Ir–N 1.3 per nm² at 2.09 Å, Ir–Cu 2.5 per nm² at 2.41–2.92 Å", "structure": {"cell_A": [[0.0, 8.865, 0.0], [-8.9, 0.0, 0.0], [0.0, 0.0, 46.08]], "symbols": "Cu N Cu N N P P N N P P N N Cu Cu N N Cu Cu N N P P N N P P N N Cu Cu N N Cu Cu N N P P N N P P N N Cu Cu N N Cu Cu N N P P N N P P N N Cu Cu N N Cu Cu N N P P N N P P N N Cu N Cu Cu N Cu N N P P N N P P N N Cu Cu N N Cu Cu N N P P N N P P N N Cu Cu N N Cu Cu N N P P N N P P N N Cu Cu N N Cu Cu N N P P N N P P N N Cu Cu N N Cu Cu N N P P N N P P N N Cu N Cu O Ir Ir O O O O Ir Ir O O O O Ir Ir O O O O Ir Ir O O O O Ir Ir O O O O Ir Ir O O O O Ir Ir O O O O Ir Ir O O O O Ir Ir O O O O Ir Ir O O O O Ir Ir O O O O Ir Ir O O O O Ir Ir O O O O Ir Ir O O O O Ir Ir O O O O Ir Ir O O O", "substrate_atoms": 160, "positions_from_the_learned_potential_A": [[-4.44, 6.99, 6.85], [-2.9, 8.02, 6.96], [-4.23, 0.45, 7.66], [-1.14, 6.46, 8.3], [-3.33, 2.1, 8.27], [-2.24, 7.7, 8.37], [-4.48, 3.33, 8.27], [-3.7, 4.66, 8.96], [-1.44, 0.25, 8.9], [-4.44, 6.03, 9.37], [-2.21, 1.66, 9.35], [-3.32, 7.24, 9.61], [-1.09, 2.83, 9.61], [-4.44, 8.81, 10.3], [-2.22, 4.38, 10.25], [-0.77, 5.77, 10.84], [-2.98, 1.33, 10.82], [-2.23, 7.14, 11.3], [-4.47, 2.68, 11.28], [-1.11, 8.71, 12.1], [-3.34, 4.27, 12.09], [-2.23, 1.05, 12.24], [-4.45, 5.48, 12.24], [-3.71, 6.87, 12.74], [-1.49, 2.43, 12.74], [-4.45, 8.25, 13.22], [-2.22, 3.82, 13.22], [-3.34, 0.59, 13.37], [-1.11, 5.02, 13.37], [-4.45, 2.16, 14.18], [-2.22, 6.6, 14.18], [-0.74, 7.98, 14.66], [-2.96, 3.55, 14.66], [-2.22, 0.51, 15.14], [-4.45, 4.94, 15.14], [-1.11, 2.08, 15.95], [-3.34, 6.51, 15.95], [-2.22, 3.28, 16.11], [-4.45, 7.71, 16.11], [-3.71, 0.24, 16.59], [-1.49, 4.67, 16.59], [-4.45, 1.62, 17.07], [-2.22, 6.06, 17.07], [-3.34, 2.82, 17.22], [-1.11, 7.25, 17.22], [-4.45, 4.4, 18.03], [-2.22, 8.83, 18.03], [-0.74, 1.35, 18.51], [-2.96, 5.78, 18.51], [-2.22, 2.74, 18.99], [-4.45, 7.17, 18.99], [-1.11, 4.32, 19.8], [-3.34, 8.75, 19.8], [-2.22, 5.51, 19.95], [-4.45, 1.08, 19.95], [-3.71, 2.47, 20.44], [-1.49, 6.9, 20.44], [-4.46, 3.85, 20.95], [-2.22, 8.3, 20.92], [-3.33, 5.05, 21.09], [-1.11, 0.64, 21.08], [-4.41, 6.64, 21.82], [-2.25, 2.22, 21.91], [-0.75, 3.57, 22.37], [-2.97, 8.01, 22.32], [-2.24, 4.96, 22.95], [-4.4, 0.55, 22.89], [-1.11, 6.51, 23.64], [-3.32, 2.11, 23.59], [-2.2, 7.77, 23.8], [-4.46, 3.26, 23.86], [-3.75, 4.68, 24.39], [-1.48, 0.28, 24.24], [-4.51, 6.15, 24.67], [-2.27, 1.61, 24.94], [-3.42, 7.34, 24.78], [-1.16, 2.88, 24.92], [-2.03, 4.46, 25.76], [-0.61, 5.86, 26.31], [-2.18, 6.91, 26.24], [-8.89, 6.99, 6.85], [-7.35, 8.02, 6.96], [-8.68, 0.45, 7.66], [-5.59, 6.46, 8.3], [-7.78, 2.1, 8.27], [-6.69, 7.7, 8.37], [-0.03, 3.33, 8.27], [-8.15, 4.66, 8.96], [-5.89, 0.25, 8.9], [-8.89, 6.03, 9.37], [-6.66, 1.66, 9.35], [-7.77, 7.24, 9.61], [-5.54, 2.83, 9.61], [-8.89, 8.81, 10.3], [-6.67, 4.38, 10.25], [-5.22, 5.77, 10.84], [-7.43, 1.33, 10.82], [-6.68, 7.14, 11.3], [-0.02, 2.68, 11.28], [-5.56, 8.71, 12.1], [-7.79, 4.27, 12.09], [-6.68, 1.05, 12.24], [-0.0, 5.48, 12.24], [-8.16, 6.87, 12.74], [-5.94, 2.43, 12.74], [-8.9, 8.25, 13.22], [-6.68, 3.82, 13.22], [-7.79, 0.59, 13.37], [-5.56, 5.02, 13.37], [-8.9, 2.16, 14.18], [-6.68, 6.6, 14.18], [-5.19, 7.98, 14.66], [-7.41, 3.55, 14.66], [-6.68, 0.51, 15.14], [-8.9, 4.94, 15.14], [-5.56, 2.08, 15.95], [-7.79, 6.51, 15.95], [-6.68, 3.28, 16.11], [-8.9, 7.71, 16.11], [-8.16, 0.24, 16.59], [-5.94, 4.67, 16.59], [-8.9, 1.62, 17.07], [-6.68, 6.06, 17.07], [-7.79, 2.82, 17.22], [-5.56, 7.25, 17.22], [-8.9, 4.4, 18.03], [-6.68, 8.83, 18.03], [-5.19, 1.35, 18.51], [-7.41, 5.78, 18.51], [-6.68, 2.74, 18.99], [-8.9, 7.17, 18.99], [-5.56, 4.32, 19.8], [-7.79, 8.75, 19.8], [-6.68, 5.51, 19.95], [-8.9, 1.08, 19.95], [-8.16, 2.47, 20.44], [-5.94, 6.9, 20.44], [-0.01, 3.85, 20.94], [-6.68, 8.3, 20.9], [-7.79, 5.06, 21.08], [-5.56, 0.63, 21.08], [-0.05, 6.61, 21.91], [-6.71, 2.22, 21.94], [-5.21, 3.58, 22.38], [-7.48, 8.01, 22.27], [-6.72, 4.9, 22.88], [-0.02, 0.55, 22.93], [-5.59, 6.51, 23.47], [-7.8, 2.06, 23.66], [-6.71, 7.72, 23.69], [-0.01, 3.27, 23.87], [-8.16, 4.69, 24.29], [-5.92, 0.21, 24.15], [-8.87, 6.11, 24.85], [-6.66, 1.54, 24.89], [-7.79, 7.31, 24.81], [-5.54, 2.76, 24.96], [-6.58, 4.42, 25.54], [-5.49, 6.2, 26.02], [-6.57, 8.32, 26.11], [-0.37, 6.07, 39.23], [-2.6, 8.3, 37.99], [-1.49, 4.97, 38.08], [-2.87, 6.34, 38.13], [-4.56, 8.03, 38.1], [-0.37, 6.07, 36.82], [-2.54, 8.23, 36.07], [-0.34, 6.04, 34.88], [-3.68, 7.15, 34.87], [-5.05, 8.51, 34.9], [-2.31, 5.78, 34.86], [-2.57, 8.25, 33.65], [-0.34, 6.03, 32.91], [-2.57, 8.25, 31.69], [-1.44, 4.94, 31.66], [-2.82, 6.29, 31.68], [-4.54, 7.99, 31.69], [-0.32, 6.04, 30.41], [-2.59, 8.28, 29.74], [-0.33, 6.02, 28.4], [-3.7, 7.19, 28.53], [-5.09, 8.52, 28.48], [-2.31, 5.79, 28.49], [-2.67, 8.39, 27.32], [-2.59, 3.85, 39.23], [-4.83, 6.08, 37.99], [-3.71, 2.75, 38.08], [-5.1, 4.12, 38.13], [-6.79, 5.82, 38.1], [-2.6, 3.86, 36.82], [-4.76, 6.01, 36.07], [-2.57, 3.82, 34.88], [-5.9, 4.93, 34.87], [-7.27, 6.29, 34.9], [-4.53, 3.57, 34.86], [-4.79, 6.04, 33.65], [-2.56, 3.82, 32.91], [-4.79, 6.04, 31.69], [-3.67, 2.72, 31.68], [-5.05, 4.07, 31.68], [-6.76, 5.78, 31.68], [-2.57, 3.83, 30.46], [-4.79, 6.03, 29.74], [-2.57, 3.83, 28.46], [-5.92, 4.9, 28.54], [-7.26, 6.3, 28.41], [-4.52, 3.56, 28.44], [-4.74, 5.9, 27.23], [-4.82, 1.64, 39.23], [-7.05, 3.86, 37.99], [-5.94, 0.54, 38.08], [-7.32, 1.91, 38.13], [-0.11, 3.6, 38.1], [-4.82, 1.64, 36.82], [-6.99, 3.79, 36.07], [-4.79, 1.61, 34.88], [-8.13, 2.71, 34.87], [-0.6, 4.07, 34.9], [-6.76, 1.35, 34.86], [-7.02, 3.82, 33.65], [-4.79, 1.6, 32.91], [-7.01, 3.82, 31.69], [-5.91, 0.49, 31.69], [-7.28, 1.86, 31.69], [-0.08, 3.57, 31.68], [-4.79, 1.6, 30.48], [-7.03, 3.82, 29.75], [-4.79, 1.61, 28.55], [-8.14, 2.7, 28.49], [-0.62, 4.06, 28.46], [-6.76, 1.34, 28.48], [-7.01, 3.83, 27.32], [-7.04, 8.28, 39.23], [-0.38, 1.65, 37.99], [-8.16, 7.19, 38.08], [-0.65, 8.56, 38.13], [-2.34, 1.38, 38.1], [-7.05, 8.29, 36.82], [-0.31, 1.58, 36.07], [-7.02, 8.26, 34.88], [-1.45, 0.5, 34.87], [-2.82, 1.86, 34.9], [-0.08, 8.0, 34.86], [-0.34, 1.61, 33.65], [-7.01, 8.25, 32.91], [-0.34, 1.6, 31.68], [-8.13, 7.14, 31.68], [-0.61, 8.5, 31.68], [-2.31, 1.35, 31.68], [-7.03, 8.25, 30.49], [-0.33, 1.6, 29.74], [-7.03, 8.26, 28.46], [-1.44, 0.51, 28.49], [-2.83, 1.89, 28.42], [-0.07, 8.0, 28.39], [-0.34, 1.6, 27.32]], "relaxed_positions_A": [[-4.44, 6.99, 6.85], [-2.9, 8.02, 6.96], [-4.23, 0.45, 7.66], [-1.14, 6.46, 8.3], [-3.33, 2.1, 8.27], [-2.24, 7.7, 8.37], [-4.48, 3.33, 8.27], [-3.7, 4.66, 8.96], [-1.44, 0.25, 8.9], [-4.44, 6.03, 9.37], [-2.21, 1.66, 9.35], [-3.32, 7.24, 9.61], [-1.09, 2.83, 9.61], [-4.44, 8.81, 10.3], [-2.22, 4.38, 10.25], [-0.77, 5.77, 10.84], [-2.98, 1.33, 10.82], [-2.23, 7.14, 11.3], [-4.47, 2.68, 11.28], [-1.11, 8.71, 12.1], [-3.34, 4.27, 12.09], [-2.23, 1.05, 12.24], [-4.45, 5.48, 12.24], [-3.71, 6.87, 12.74], [-1.49, 2.43, 12.74], [-4.45, 8.25, 13.22], [-2.22, 3.82, 13.22], [-3.34, 0.59, 13.37], [-1.11, 5.02, 13.37], [-4.45, 2.16, 14.18], [-2.22, 6.6, 14.18], [-0.74, 7.98, 14.66], [-2.96, 3.55, 14.66], [-2.22, 0.51, 15.14], [-4.45, 4.94, 15.14], [-1.11, 2.08, 15.95], [-3.34, 6.51, 15.95], [-2.22, 3.28, 16.11], [-4.45, 7.71, 16.11], [-3.71, 0.24, 16.59], [-1.49, 4.67, 16.59], [-4.45, 1.62, 17.07], [-2.22, 6.06, 17.07], [-3.34, 2.82, 17.22], [-1.11, 7.25, 17.22], [-4.45, 4.4, 18.03], [-2.22, 8.83, 18.03], [-0.74, 1.35, 18.51], [-2.96, 5.78, 18.51], [-2.22, 2.74, 18.99], [-4.45, 7.17, 18.99], [-1.11, 4.32, 19.8], [-3.34, 8.75, 19.8], [-2.22, 5.51, 19.95], [-4.45, 1.08, 19.95], [-3.71, 2.47, 20.44], [-1.49, 6.9, 20.44], [-4.46, 3.86, 20.94], [-2.22, 8.29, 20.92], [-3.33, 5.05, 21.1], [-1.11, 0.63, 21.08], [-4.41, 6.63, 21.84], [-2.26, 2.22, 21.93], [-0.75, 3.58, 22.39], [-2.97, 8.02, 22.34], [-2.26, 4.96, 22.94], [-4.45, 0.6, 22.87], [-1.12, 6.53, 23.68], [-3.34, 2.13, 23.62], [-2.22, 7.79, 23.8], [-4.48, 3.28, 23.87], [-3.76, 4.69, 24.42], [-1.51, 0.29, 24.28], [-4.53, 6.17, 24.69], [-2.29, 1.63, 24.93], [-3.43, 7.34, 24.8], [-1.18, 2.89, 24.95], [-2.06, 4.5, 25.73], [-0.65, 5.89, 26.35], [-2.23, 6.88, 26.26], [-8.89, 6.99, 6.85], [-7.35, 8.02, 6.96], [-8.68, 0.45, 7.66], [-5.59, 6.46, 8.3], [-7.78, 2.1, 8.27], [-6.69, 7.7, 8.37], [-0.03, 3.33, 8.27], [-8.15, 4.66, 8.96], [-5.89, 0.25, 8.9], [-8.89, 6.03, 9.37], [-6.66, 1.66, 9.35], [-7.77, 7.24, 9.61], [-5.54, 2.83, 9.61], [-8.89, 8.81, 10.3], [-6.67, 4.38, 10.25], [-5.22, 5.77, 10.84], [-7.43, 1.33, 10.82], [-6.68, 7.14, 11.3], [-0.02, 2.68, 11.28], [-5.56, 8.71, 12.1], [-7.79, 4.27, 12.09], [-6.68, 1.05, 12.24], [-0.0, 5.48, 12.24], [-8.16, 6.87, 12.74], [-5.94, 2.43, 12.74], [-8.9, 8.25, 13.22], [-6.68, 3.82, 13.22], [-7.79, 0.59, 13.37], [-5.56, 5.02, 13.37], [-8.9, 2.16, 14.18], [-6.68, 6.6, 14.18], [-5.19, 7.98, 14.66], [-7.41, 3.55, 14.66], [-6.68, 0.51, 15.14], [-8.9, 4.94, 15.14], [-5.56, 2.08, 15.95], [-7.79, 6.51, 15.95], [-6.68, 3.28, 16.11], [-8.9, 7.71, 16.11], [-8.16, 0.24, 16.59], [-5.94, 4.67, 16.59], [-8.9, 1.62, 17.07], [-6.68, 6.06, 17.07], [-7.79, 2.82, 17.22], [-5.56, 7.25, 17.22], [-8.9, 4.4, 18.03], [-6.68, 8.83, 18.03], [-5.19, 1.35, 18.51], [-7.41, 5.78, 18.51], [-6.68, 2.74, 18.99], [-8.9, 7.17, 18.99], [-5.56, 4.32, 19.8], [-7.79, 8.75, 19.8], [-6.68, 5.51, 19.95], [-8.9, 1.08, 19.95], [-8.16, 2.47, 20.44], [-5.94, 6.9, 20.44], [-0.01, 3.85, 20.94], [-6.68, 8.29, 20.9], [-7.79, 5.06, 21.09], [-5.57, 0.63, 21.09], [-0.05, 6.59, 21.93], [-6.72, 2.22, 21.96], [-5.21, 3.6, 22.39], [-7.48, 8.02, 22.29], [-6.75, 4.89, 22.9], [-0.05, 0.58, 22.91], [-5.6, 6.51, 23.49], [-7.81, 2.07, 23.7], [-6.72, 7.71, 23.71], [-0.04, 3.29, 23.89], [-8.18, 4.7, 24.34], [-5.92, 0.2, 24.2], [-8.87, 6.14, 24.87], [-6.67, 1.55, 24.89], [-7.79, 7.33, 24.85], [-5.58, 2.79, 24.96], [-6.6, 4.45, 25.6], [-5.48, 6.22, 26.07], [-6.42, 8.35, 26.14], [-0.33, 6.06, 39.25], [-2.57, 8.29, 38.01], [-1.46, 4.96, 38.1], [-2.84, 6.33, 38.15], [-4.53, 8.02, 38.12], [-0.34, 6.06, 36.84], [-2.5, 8.22, 36.09], [-0.31, 6.03, 34.89], [-3.64, 7.14, 34.89], [-5.02, 8.5, 34.92], [-2.27, 5.77, 34.88], [-2.53, 8.24, 33.66], [-0.31, 6.02, 32.93], [-2.53, 8.24, 31.71], [-1.41, 4.93, 31.69], [-2.79, 6.28, 31.7], [-4.49, 7.98, 31.7], [-0.28, 6.02, 30.44], [-2.54, 8.25, 29.76], [-0.3, 6.0, 28.41], [-3.65, 7.17, 28.55], [-5.03, 8.5, 28.48], [-2.28, 5.77, 28.52], [-2.59, 8.37, 27.34], [-2.56, 3.84, 39.25], [-4.79, 6.07, 38.01], [-3.68, 2.74, 38.1], [-5.06, 4.11, 38.15], [-6.75, 5.81, 38.12], [-2.56, 3.85, 36.84], [-4.73, 6.0, 36.09], [-2.53, 3.81, 34.89], [-5.87, 4.92, 34.89], [-7.24, 6.28, 34.92], [-4.5, 3.56, 34.88], [-4.76, 6.03, 33.66], [-2.53, 3.81, 32.93], [-4.75, 6.02, 31.7], [-3.64, 2.7, 31.71], [-5.02, 4.07, 31.7], [-6.71, 5.77, 31.71], [-2.52, 3.8, 30.49], [-4.76, 6.02, 29.75], [-2.53, 3.8, 28.53], [-5.88, 4.88, 28.57], [-7.24, 6.27, 28.42], [-4.5, 3.54, 28.5], [-4.71, 5.88, 27.25], [-4.78, 1.63, 39.25], [-7.02, 3.85, 38.01], [-5.91, 0.53, 38.1], [-7.29, 1.9, 38.15], [-0.08, 3.59, 38.12], [-4.79, 1.63, 36.84], [-6.95, 3.78, 36.09], [-4.76, 1.6, 34.89], [-8.09, 2.7, 34.89], [-0.57, 4.06, 34.92], [-6.72, 1.34, 34.88], [-6.98, 3.81, 33.66], [-4.76, 1.59, 32.93], [-6.98, 3.81, 31.71], [-5.88, 0.48, 31.71], [-7.24, 1.85, 31.72], [-0.04, 3.55, 31.71], [-4.77, 1.6, 30.5], [-7.0, 3.8, 29.77], [-4.75, 1.59, 28.57], [-8.11, 2.67, 28.53], [-0.57, 4.04, 28.48], [-6.72, 1.33, 28.53], [-6.99, 3.8, 27.36], [-7.01, 8.28, 39.25], [-0.34, 1.64, 38.01], [-8.13, 7.18, 38.1], [-0.61, 8.55, 38.15], [-2.3, 1.37, 38.12], [-7.01, 8.28, 36.84], [-0.28, 1.57, 36.09], [-6.98, 8.25, 34.89], [-1.42, 0.49, 34.89], [-2.79, 1.85, 34.92], [-0.05, 7.99, 34.88], [-0.31, 1.6, 33.66], [-6.98, 8.24, 32.93], [-0.3, 1.59, 31.71], [-8.09, 7.13, 31.7], [-0.57, 8.49, 31.71], [-2.27, 1.33, 31.7], [-6.99, 8.24, 30.52], [-0.29, 1.58, 29.77], [-6.99, 8.23, 28.48], [-1.4, 0.49, 28.54], [-2.78, 1.85, 28.5], [-0.04, 7.97, 28.43], [-0.28, 1.56, 27.35]], "largest_force_eV_per_A": 0.028}, "notes_on_the_results": {"warnings": ["Alone, the slab of CuPN₂ carries a field, by which its bare levels were moved 0.14 eV.", "Alone, the slab of CuPN₂ has states deep in its gap, as a face that isn't fully reconstructed does. Its bare levels, the dipole and the work may therefore be far from a real surface's, and so may the line-up where the crystals hardly bond.", "The joined cell has rearranged, moving an atom of Cu in CuPN₂ by 1.3 Å, and another search could end elsewhere."]}, "run_times": ["structure search with the learned potential PET-MAD and D3 (256 atoms): 685 s on 16 vCPUs (AMD EPYC).", "r²SCAN+rVV10 potentials and edges of a bulk crystal in our DFT code (8 atoms): 6 s on 16 vCPUs (AMD EPYC).", "HSE06 band edges of a bulk crystal in our DFT code (8 atoms): 8 s on 16 vCPUs (AMD EPYC).", "r²SCAN+rVV10 relaxation of a slab in our DFT code, 3 runs (96 to 256 atoms): 125 to 1,046 s each on 16 vCPUs (AMD EPYC, Intel Xeon).", "r²SCAN+rVV10 single point of a slab in our DFT code (256 atoms): 822 s on 60 vCPUs (Intel Xeon).", "r²SCAN+rVV10 single point of a slab in our DFT code, 2 runs (96 to 160 atoms): 80 to 312 s each on 16 vCPUs (AMD EPYC)."]}